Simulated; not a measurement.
{"series": "Wet etching by HF₂⁻, with 3 further water molecules: Si(GeH₃)–GeH₃, with OH or F on the centre", "what_changes": "the number of F groups on the centre", "about": "These values are gathered from the members' own records, and the series may have further members that aren't given here. A pair of members is compared in the methods that have both. The methods disagree on it if two put it in opposite orders, each by more than any stated margin, and it's otherwise too close to tell if one is within that margin. Signs are counted likewise. A percentage is null where the mean size is within the margin. Agreement between methods doesn't show that they're right.", "quantities": [{"quantity": "the free-energy barrier at 25 °C, in kJ/mol, as the largest rise from the separate reactants, their complex or an intermediate", "methods_and_checks": ["Each cluster is a free molecule, whose name gives the bond that breaks after a dash, or as atoms 1 and 2 of its SMILES, and one step's rate isn't a film's etch rate. The functionals' values are def2-TZVPD single points by PySCF 2.15.1, in SMD water unless another continuum is named, on B3LYP-D4's structures, which a learned potential proposed, and with B3LYP-D4's vibrations. Any CCSD(T) is Psi4 1.11's DLPNO, with MP2's correction to the basis limit and ωB97M-V's solvation. The separate reactants are the cluster alone, and the etchant with its waters, each at 1 mol/L but for water, which is pure. Every method's barrier is along the path whose top is the lowest found by ωB97M-V, though it may start from a minimum beside that path, and every method's highest free energy is on that same path, which needn't be the lowest by the other methods. These calculations missed their check against measurements. ωB97M-V's barriers are 13 kJ/mol (17%) off on average for molecules in water, and order 49 of 53 clearly different pairs rightly, but its differences are about as far off as the measured ones are large. Against films' etch rates it's 27 kJ/mol (30%) off for Si, Ge and their compounds, and 44 (54%) too low for metals' oxides. It orders only 24 of 35 clear pairs of films rightly, and wrongly makes nitride faster than silica in dilute HF, and Ge slower than Si in H₂O₂."], "members": [{"member": "Si(GeH₃)(OH)₂–GeH₃", "note": "Associative.", "ωB97M-V": 60.7, "PBE0-D3(BJ)": 62.8, "r²SCAN-D4": 54.0, "LC-ωPBE-D3(BJ)": 71.0, "CCSD(T)": 72.2, "ωB97M-V in C-PCM": 54.7}, {"member": "Si(GeH₃)(OH)F–GeH₃", "note": "Associative. Its record lists a doubt.", "ωB97M-V": 44.9, "PBE0-D3(BJ)": 49.9, "r²SCAN-D4": 39.6, "LC-ωPBE-D3(BJ)": 72.7, "ωB97M-V in C-PCM": 40.3}, {"member": "Si(GeH₃)F₂–GeH₃", "note": "Associative. Its record lists a doubt.", "ωB97M-V": 42.5, "PBE0-D3(BJ)": 52.4, "r²SCAN-D4": 36.7, "LC-ωPBE-D3(BJ)": 73.4}]}, {"quantity": "the path's highest free energy above the separate reactants at 25 °C, in kJ/mol", "methods_and_checks": ["Each cluster is a free molecule, whose name gives the bond that breaks after a dash, or as atoms 1 and 2 of its SMILES, and one step's rate isn't a film's etch rate. The functionals' values are def2-TZVPD single points by PySCF 2.15.1, in SMD water unless another continuum is named, on B3LYP-D4's structures, which a learned potential proposed, and with B3LYP-D4's vibrations. Any CCSD(T) is Psi4 1.11's DLPNO, with MP2's correction to the basis limit and ωB97M-V's solvation. The separate reactants are the cluster alone, and the etchant with its waters, each at 1 mol/L but for water, which is pure. Every method's barrier is along the path whose top is the lowest found by ωB97M-V, though it may start from a minimum beside that path, and every method's highest free energy is on that same path, which needn't be the lowest by the other methods. These calculations missed their check against measurements. ωB97M-V's barriers are 13 kJ/mol (17%) off on average for molecules in water, and order 49 of 53 clearly different pairs rightly, but its differences are about as far off as the measured ones are large. Against films' etch rates it's 27 kJ/mol (30%) off for Si, Ge and their compounds, and 44 (54%) too low for metals' oxides. It orders only 24 of 35 clear pairs of films rightly, and wrongly makes nitride faster than silica in dilute HF, and Ge slower than Si in H₂O₂."], "members": [{"member": "Si(GeH₃)(OH)₂–GeH₃", "ωB97M-V": 60.7, "PBE0-D3(BJ)": 62.8, "r²SCAN-D4": 54.0, "LC-ωPBE-D3(BJ)": 71.0, "CCSD(T)": 72.2, "ωB97M-V in C-PCM": 54.7}, {"member": "Si(GeH₃)(OH)F–GeH₃", "ωB97M-V": 44.9, "PBE0-D3(BJ)": 49.9, "r²SCAN-D4": 39.6, "LC-ωPBE-D3(BJ)": 72.7, "ωB97M-V in C-PCM": 40.3}, {"member": "Si(GeH₃)F₂–GeH₃", "ωB97M-V": 42.5, "PBE0-D3(BJ)": 52.4, "r²SCAN-D4": 36.7, "LC-ωPBE-D3(BJ)": 73.4}]}]}